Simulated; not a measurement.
{"formula": "KAgF5", "space_group": "C2/m", "property": "magnetic ground state among collinear orders", "method": {"name": "r²SCAN", "program": "dft", "known_error": "On oxides and halides that come out as metals without a U in our tests, it told rightly whether a magnet has a net moment or is an antiferromagnet in 25 of 44, and gave moments to 32 of 38 that have no magnetic order. Its competing phases and elements may have used any of our builds. Put on one zero, their energies agreed within 0.13 meV per atom in nine of ten, but about one magnetic run in fifty ended in another state."}, "caution": "Some of these results are doubtful; see the notes after them.", "values": {"magnetic_order": "none", "kind_of_order_is_decided_in_this_method": true, "net_moment_μB_per_formula_unit": 0.0}, "structure": {"cell": {"a": 9.01, "b": 4.16, "c": 5.989, "beta": 113.32}, "sites": [["K", "2a", 0, 0, 0], ["Ag", "2d", 0, 0.5, 0.5], ["F", "2c", 0, 0, 0.5], ["F", "4i", 0.332, 0, 0.1802], ["F", "4i", 0.3575, 0, 0.666]], "relaxed_in": "r²SCAN", "starting_structure": "a guess, made by putting other elements into another crystal's structure, and relaxing or resizing it with learned potentials"}, "ground_state": {"method": "r²SCAN", "program": "dft", "energy_above_hull_meV_per_atom": 4}, "notes_on_the_results": {"notes": ["No lower state came from starting with parallel or opposed spins.", "By the formula's charges, there are holes on its Ag or its anions, which r²SCAN may spread too far. So the real crystal may have moments or a gap, as most other salts with such holes do in our calculations."]}}